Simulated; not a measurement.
{"material": "amorphous Si₆₄Y₃₀Ti₆ oxynitride with 40% N", "family": "silicate, aluminate and oxynitride glasses", "design": {"Al": 0, "Mg": 0, "Sr": 0, "La": 0, "Y": 30, "Sc": 0, "Ta": 0, "Ti": 6, "nitrogen": 40}, "nominal_atomic_percent": {"Si": 25.18, "Y": 11.8, "Ti": 2.36, "O": 36.39, "N": 24.26}, "method": "One small cell of this glass, which a learned potential quenched from the melt. r²SCAN in the DFT code relaxed the atoms without spin, in a cell whose volume the potential had set, and HSE06 was run on the result. A gap lies between a cell's highest filled and lowest empty levels at Γ, so tail and defect states count. The formation energy is from the elements' crystals and O₂ and N₂ molecules, with no correction. The quench is many orders of magnitude faster than any real melt's, and the glass has no hydrogen or pores, so a deposited film may be denser or lighter. This composition may crystallise, unmix or lose nitrogen when it is really melted.", "check_against_measurements": "None of these values has been checked against measurements.", "atoms_in_the_cell": {"N": 20, "O": 29, "Si": 20, "Ti": 2, "Y": 10}, "shows_crystalline_order": false, "formation_energy_ev_per_atom": -2.4, "r2scan_gap_ev": 3.294, "hse06_gap_ev": 4.17, "relaxation": {"converged": true, "steps": 11, "energy_change_ev": -0.25, "largest_force_left_ev_per_angstrom": 0.037}, "structure_from_the_learned_potential": {"cubic_cell_side_angstrom": 10.123, "positions_angstrom": {"N": [[0.962, 1.168, 7.033], [2.712, 9.282, 7.998], [2.389, 5.922, 7.848], [0.258, 3.657, 2.791], [5.336, 1.715, 0.887], [2.621, 7.549, 0.204], [5.826, 1.611, 8.239], [8.232, 0.374, 7.134], [1.49, 1.625, 4.134], [0.508, 9.254, 5.039], [7.54, 2.97, 2.909], [1.505, 8.961, 2.381], [8.705, 4.923, 4.561], [6.126, 9.321, 9.864], [8.486, 6.986, 6.214], [3.088, 1.793, 9.117], [3.261, 0.261, 5.495], [9.616, 5.352, 8.009], [9.129, 2.077, 5.124], [8.233, 5.623, 1.871]], "O": [[3.786, 3.08, 6.912], [6.118, 6.59, 0.395], [6.064, 5.874, 5.126], [1.479, 4.323, 0.18], [5.899, 9.596, 6.43], [7.772, 7.503, 8.78], [7.384, 0.389, 3.684], [7.845, 1.128, 0.123], [4.264, 8.181, 2.302], [5.081, 7.16, 8.298], [7.212, 4.643, 6.996], [6.515, 1.949, 5.587], [1.87, 6.946, 4.198], [4.962, 2.478, 3.29], [7.59, 4.39, 9.604], [3.197, 0.086, 1.076], [2.894, 5.009, 2.193], [9.609, 7.448, 3.497], [3.583, 4.761, 5.001], [0.062, 7.957, 8.306], [3.983, 7.491, 5.752], [8.433, 8.442, 1.303], [1.035, 3.82, 5.643], [4.624, 4.093, 8.982], [7.102, 7.78, 3.363], [0.8, 0.451, 9.715], [9.135, 2.847, 7.888], [5.794, 4.386, 1.452], [2.524, 2.452, 1.602]], "Si": [[6.194, 7.748, 9.275], [0.407, 2.877, 4.449], [7.596, 1.903, 4.306], [9.001, 6.913, 7.83], [6.595, 0.881, 6.87], [5.958, 2.872, 2.127], [7.567, 5.6, 5.612], [6.316, 0.913, 9.762], [9.387, 1.584, 6.809], [7.015, 5.237, 0.735], [0.967, 8.229, 3.758], [1.569, 0.423, 5.425], [8.329, 4.273, 8.146], [3.603, 1.574, 0.642], [8.364, 7.271, 2.436], [1.889, 0.587, 8.455], [8.679, 4.337, 2.994], [1.707, 3.988, 1.748], [4.412, 2.617, 8.306], [2.889, 8.612, 1.481]], "Ti": [[4.031, 9.095, 6.53], [1.986, 7.584, 8.582]], "Y": [[0.92, 0.872, 1.976], [4.125, 6.415, 3.854], [8.284, 8.956, 5.149], [8.881, 9.524, 9.467], [0.48, 5.904, 5.512], [3.554, 2.603, 4.812], [3.738, 5.614, 0.17], [1.381, 3.928, 8.117], [4.511, 5.468, 6.855], [6.234, 9.341, 2.094]]}}, "structure_relaxed_by_dft": {"cubic_cell_side_angstrom": 10.123, "positions_angstrom": {"N": [[0.971, 1.151, 7.014], [2.733, 9.291, 7.985], [2.477, 5.917, 8.032], [0.281, 3.68, 2.836], [5.345, 1.721, 0.873], [2.576, 7.598, 0.2], [5.825, 1.6, 8.228], [8.243, 0.386, 7.146], [1.509, 1.626, 4.157], [0.475, 9.263, 5.02], [7.553, 2.944, 2.9], [1.484, 8.955, 2.375], [8.667, 4.912, 4.545], [6.181, 9.333, 9.862], [8.431, 6.954, 6.207], [3.088, 1.795, 9.131], [3.268, 0.22, 5.493], [9.616, 5.367, 8.006], [9.126, 2.079, 5.126], [8.262, 5.606, 1.856]], "O": [[3.796, 3.091, 6.927], [6.159, 6.632, 0.42], [6.015, 5.815, 5.102], [1.438, 4.31, 0.2], [5.945, 9.573, 6.422], [7.789, 7.515, 8.78], [7.417, 0.367, 3.668], [7.859, 1.169, 0.103], [4.25, 8.184, 2.284], [5.116, 7.152, 8.293], [7.213, 4.598, 6.972], [6.508, 1.921, 5.561], [1.853, 6.961, 4.19], [4.956, 2.551, 3.259], [7.584, 4.414, 9.571], [3.147, 0.14, 1.138], [2.874, 5.057, 2.177], [9.613, 7.415, 3.516], [3.511, 4.745, 5.011], [0.048, 7.994, 8.214], [3.975, 7.469, 5.767], [8.447, 8.426, 1.322], [0.983, 3.818, 5.696], [4.639, 4.066, 9.034], [7.11, 7.737, 3.362], [0.783, 0.438, 9.695], [9.154, 2.852, 7.896], [5.843, 4.382, 1.442], [2.555, 2.502, 1.622]], "Si": [[6.209, 7.758, 9.264], [0.425, 2.873, 4.479], [7.608, 1.874, 4.3], [8.994, 6.922, 7.809], [6.604, 0.872, 6.861], [5.977, 2.878, 2.111], [7.516, 5.578, 5.597], [6.333, 0.93, 9.755], [9.401, 1.591, 6.812], [7.028, 5.258, 0.713], [0.954, 8.234, 3.76], [1.577, 0.4, 5.434], [8.341, 4.274, 8.121], [3.605, 1.609, 0.653], [8.381, 7.251, 2.444], [1.89, 0.578, 8.451], [8.687, 4.319, 2.984], [1.711, 4.014, 1.756], [4.416, 2.624, 8.32], [2.881, 8.632, 1.479]], "Ti": [[4.063, 9.077, 6.532], [1.963, 7.638, 8.582]], "Y": [[0.984, 0.878, 2.006], [4.05, 6.376, 3.859], [8.275, 8.945, 5.18], [8.868, 9.517, 9.469], [0.409, 5.891, 5.426], [3.59, 2.574, 4.838], [3.646, 5.65, 0.091], [1.369, 3.977, 8.125], [4.503, 5.452, 6.865], [6.255, 9.285, 2.104]]}}, "run_times": ["a learned potential's quench at 7 K/ps in LAMMPS, 4 melts to a run, 4 runs (399 atoms): 4,717 to 5,906 s each on 4 vCPUs (AMD EPYC).", "a learned potential's quench of 6 small cells in LAMMPS (79 atoms): 217 s on 4 vCPUs (AMD EPYC).", "r²SCAN relaxation, 6 runs (79 to 81 atoms): 36 to 127 s each on 16 vCPUs (Intel Xeon).", "r²SCAN single point, 6 runs (79 to 81 atoms): 10 to 16 s each on 16 vCPUs (Intel Xeon).", "HSE06 single point, 6 runs (79 to 81 atoms): 19 to 43 s each on 16 vCPUs (Intel Xeon)."]}